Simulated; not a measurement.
{"formula": "TiIr3B4", "space_group": "P6_3/m", "property": "plasma frequency and Fermi velocity", "method": {"name": "r²SCAN", "program": "The DFT code and BoltzTraP2 26.3.1", "known_error": "In our tests on 28 metals, its plasma frequencies missed the measured ones by 13% in the median and were mostly too high, most of all in the magnets Fe and FeSn, at 1.7 and 2.6 times the measured."}, "notes": ["BoltzTraP2 interpolated the bands from 140 irreducible k-points. The sums over the Fermi surface are at 300 K, without spin–orbit coupling. The plasma frequency is Drude's, unscreened. All electrons are taken to have one mean free path λ, which isn't calculated. Correlations that make electrons heavier are left out."], "structure": {"cell": {"a": 7.483, "c": 3.462}, "sites": [["Ti", "2c", "1/3", "2/3", 0.25], ["Ir", "6h", 0.3329, 0.0793, 0.25], ["B", "2b", 0, 0, 0], ["B", "6h", 0.4517, 0.403, 0.25]], "relaxed_in": "r²SCAN", "starting_structure": "a guess, made by putting other elements into another crystal's structure, and relaxing or resizing it with learned potentials"}, "values": {"plasma_frequency_eV": 2.72, "rms_fermi_velocity_1e5_m_per_s": 2.55, "resistivity_times_mean_free_path_1e-16_ohm_m2": 19.1, "lowest_plasma_frequency_eV": 2.22, "highest_plasma_frequency_eV": 3.51, "resistivity_times_mean_free_path_along_best_axis_1e-16_ohm_m2": 12.3, "resistivity_times_mean_free_path_along_worst_axis_1e-16_ohm_m2": 26.4}, "ground_state": {"method": "r²SCAN", "program": "dft", "energy_above_hull_meV_per_atom": 76, "magnetic_order": "none"}, "notes_on_the_results": {"notes": ["The plasma frequency is 2.22 eV in the ab plane and 3.51 along c, with a root mean square of 2.72. On their own k-mesh, these sums have 0.46 states per eV and atom at the Fermi level.", "The resistivity times λ is 26.4 × 10⁻¹⁶ Ω m² in the ab plane and 12.3 along c, with a harmonic mean of 19.1."]}, "run_times": {"this_property": ["r²SCAN single point with band energies, 3 runs (16 atoms, 297 k-points): from 9 s (bands at 63 k-points) to 53 s (bands at 320 k-points) on 16 vCPUs (Intel Xeon), summing to 71 s.", "BoltzTraP2, band interpolation and Boltzmann transport, 2 runs (16 atoms): 3 s (6 bands, 63 irreducible k-points) and 3 s (7 bands, 140 irreducible k-points) on 4 vCPUs (AMD EPYC).", "Together these used 19 vCPU-minutes."]}}